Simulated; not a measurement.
{"material": "Pnma Sr₂Ge(100) on Pnma YFeO₃(110)", "family": "junctions of semiconductors and insulators", "design": {"substrate": "YFeO3", "film": "Sr2Ge", "fit": 1}, "method": "One abrupt interface between two stoichiometric slabs in vacuum, at 0 K, with the film strained to the substrate. Indices are on the axes of each space group's standard setting. Each crystal was relaxed beforehand in r²SCAN+rVV10 in VASP. The learned potential PET-MAD ranked its faces and endings, and with D3 chose the arrangement, and but for magnetic metals and some other magnets set the film's thinning and inner displacements and each slab's far face, which DFT holds as they are. r²SCAN+rVV10 in our DFT code (PAW, 480 eV, dipole correction) relaxed up to 6 Å on each side of the interface, and the same atoms of each slab alone, for up to three pairs of endings. The values are those of the pair with the highest work of separation less the cost of its two cuts, which is the potential's less what the bare slabs gain in DFT. Band edges are those of the unstrained bulk crystals in HSE06, plus any spin–orbit shift from r²SCAN in VASP, lined up by the atoms' potentials in each slab's middle, and followed to the interface along any field there.", "check_against_measurements": {"summary": "The valence offsets were compared with published measurements on 103 pairs, whatever face was measured, and the conduction offsets on 40, many of them derived from measured gaps. They were 0.91 and 0.93 eV off (root mean square). Half of the valence offsets were within 0.38 eV, but 19 missed by over 1 eV, and the worst by 3.9 eV. Sorted afterwards, those with a face that is said to be made neutral by a partly filled plane, or with a warning of a field, did no better than predicting no change, and those with a gap of over 6 eV were about 1.2 eV off. The work and the dipole are unchecked. About a fifth of the library was added after this comparison: most of its magnets, ordered alloys and semimetals, every crystal of over 24 atoms, and those with Pr, Nd or a noble gas.", "properties": {"valence offset": {"bar": "missed, with a mean error in a change of 0.92 eV, against a bar of 0.35 and 1.76 for predicting no change", "least_change_taken_as_resolved": "0.95 eV"}, "conduction offset": {"bar": "missed, with a mean error in a change of 0.70 eV, against a bar of 0.35 and 1.42 for predicting no change", "least_change_taken_as_resolved": "0.95 eV"}}}, "warnings": ["HSE06 can miss a magnet's gap by over 1 eV. It makes those of iron(III)'s and chromium(III)'s oxides too wide, and those of manganese(II)'s compounds too narrow.", "Nothing tests how far the two crystals would react in time, or whether this interface could be grown. Other faces, endings or oxygen contents can give very different values."], "caution": "Some of these results are doubtful; see the notes after them.", "substrate": {"formula": "YFeO3", "space_group": "Pnma", "lattice_lengths_A": [5.588, 7.568, 5.253], "face": "(110)", "cells_in_the_ending": 1, "outer_planes_before_relaxing": "Y, O₂ at 0.4 Å, O at 0.8 Å, Fe₂ at 1.4 Å (the cut goes through a plane of O₄, and leaves it partly filled, with O₂)", "on_the_relaxed_bare_face": "each element's outermost atom lies at a depth of 0.0 Å for Y, 0.0 Å for O and 1.2 Å for Fe", "space_group_note": "The group is that without the spins. The cell was relaxed in a magnetic order of lower symmetry.", "hse06_gap_eV": 3.63, "r2scan_rvv10_gap_without_spin_orbit_coupling_eV": 1.64, "spin_orbit_coupling_included": false, "bare_ionisation_energy_eV": 5.74, "bare_electron_affinity_eV": 2.11}, "film": {"formula": "Sr2Ge", "space_group": "Pnma", "lattice_lengths_A": [8.11, 5.14, 9.569], "face": "(100)", "cells_in_the_ending": 1, "outer_planes_before_relaxing": "Sr, Sr at 1.1 Å, Ge₂ at 1.9 Å, Sr at 2.7 Å", "on_the_relaxed_bare_face": "each element's outermost atom lies at a depth of 0.0 Å for Sr and 1.2 Å for Ge", "note": "The lattice lengths are the unstrained crystal's, and the bare levels the strained film's.", "hse06_gap_eV": 0.78, "r2scan_rvv10_gap_without_spin_orbit_coupling_eV": 0.64, "spin_orbit_coupling_included": true, "bare_ionisation_energy_eV": 2.43, "bare_electron_affinity_eV": 1.65}, "fit": "1 cell of Sr₂Ge(100) on 1 of YFeO₃(110), with [010] along [001], in 49.4 Å² and 136 atoms; the film is strained by +2.2% and −1.7% in the plane and +0.0% along its normal", "values": {"valence_offset_eV": 2.46, "conduction_offset_eV": -0.38, "work_of_separation_J_per_m2": 1.88, "shortest_distance_across_A": 2.32, "interface_dipole_eV": -0.84, "alignment": "straddling (type I), with the lower conduction edge in Sr₂Ge and the higher valence edge in Sr₂Ge"}, "standard_errors": {}, "definitions": {"valence_offset_eV": "The film's valence edge less the substrate's.", "conduction_offset_eV": "The film's conduction edge less the substrate's.", "work_of_separation_J_per_m2": "The energy to part the interface into two relaxed slabs, with the film still strained.", "shortest_distance_across_A": "The shortest distance between an atom of the substrate and one of the film.", "interface_dipole_eV": "How far joining raises the film's levels against the substrate's, from where a common vacuum level puts them."}, "search": ["the learned potential PET-MAD, with D3's dispersion, relaxed 32 placings of 2 pairs of endings, and has a work of separation of 1.92 J/m² for this one", "YFeO₃ ends, before relaxing and in one cell of its face, in Y, O₂ at 0.4 Å, O at 0.8 Å, Fe₂ at 1.4 Å (the cut goes through a plane of O₄, and leaves it partly filled, with O₂)", "Sr₂Ge ends, before relaxing and in one cell of its face, in Sr, Sr at 1.1 Å, Ge₂ at 1.9 Å, Sr at 2.7 Å", "the potential has no spin, and was given Ga in place of Fe"], "other_endings": ["in the same DFT with YFeO₃ ending in O₂, YO at 0.6 Å, Fe₂ at 1.3 Å, YO at 2.0 Å (the cut goes through a plane of YO₃, and leaves it partly filled, with O₂), which ranks 0.23 J/m² behind: valence offset +2.60 eV, conduction offset −0.25 eV, dipole −2.01 eV and work of separation 1.61 J/m², with a bare ionisation energy of 7.04 eV for YFeO₃ and Sr–O nearest across (its joined cell's furthest atom, of Sr, moved 0.74 Å)"], "bonding": "shortest distance across 2.32 Å (Sr–O, the film's atom first); contacts within 1.17 times their covalent radii and 0.7 Å of both atoms' shortest: Sr–O 14.2 per nm² at 2.32–2.78 Å, Ge–Fe 2.0 per nm² at 2.88 Å, Ge–Y 2.0 per nm² at 3.13 Å", "magnetism": ["bulk YFeO₃ is antiferromagnetic, with 4.0 µB on Fe, which came lowest from 4 collinear starts in VASP's r²SCAN before it was relaxed, by 82 meV for each magnetic atom; longer and non-collinear orders weren't tried, and the real crystal's may differ", "in our DFT code's spheres, which differ from VASP's, its magnetic atoms nearest the interface have 3.4 to 3.6 µB on Fe, against 3.5 to 3.6 µB on Fe at the bare face; inside the slab they have 3.8 µB on Fe", "YFeO₃'s cells are counted as magnetic ones, and its slab's moments needn't cancel", "YFeO₃'s edges leave out spin–orbit coupling", "with spins started as in the bulk, the joined cell has 0.0 µB, and its parts 0.0"], "moments_of_the_structures_atoms_bohr_magnetons": [-0.01, -0.21, -0.14, -0.21, -3.58, -3.43, 0.04, 0.0, -0.04, -0.03, -0.08, -0.08, -0.01, -0.05, 3.72, 3.75, 0.02, 0.0, 0.01, -0.04, -0.02, -0.03, -0.0, -0.01, -3.75, -3.76, -0.0, 0.0, 0.01, 0.02, -0.01, 0.0, -0.0, 0.02, 3.79, 3.79, 0.01, -0.0, -0.0, -0.01, 0.01, -0.0, 0.0, -0.01, -3.79, -3.79, -0.01, 0.0, 0.0, 0.01, -0.01, 0.0, 0.0, 0.01, 3.79, 3.79, 0.01, 0.0, -0.0, -0.01, 0.01, -0.0, 0.0, -0.01, -3.79, -3.79, -0.01, -0.0, -0.0, 0.01, -0.02, -0.0, -0.0, 0.01, 3.78, 3.77, -0.01, -0.0, 0.0, 0.0, 0.02, -0.0, 0.0, -0.02, -3.74, -3.75, -0.04, 0.0, 0.04, -0.0, -0.01, 0.01, 0.0, -0.01, 3.58, 3.43, 0.15, 0.1, 0.13, -0.0, 0.0, 0.0, -0.0, -0.0, -0.0, 0.0, 0.0, 0.0, -0.0, 0.0, 0.0, 0.0, 0.0, 0.0, 0.0, 0.0, 0.0, 0.0, 0.0, 0.0, 0.0, 0.0, 0.0, 0.0, 0.01, 0.0, 0.01, 0.02, 0.03, 0.02, 0.02, 0.01, 0.17, 0.1, 0.01, -0.0], "structure": {"cell_A": [[5.253, 0.0, 0.0], [0.0, 9.408, 0.0], [0.0, 0.0, 60.48]], "symbols": "Y O O O Fe Fe O Y O O O O Y O Fe Fe O Y O O O O Y O Fe Fe O Y O O O O Y O Fe Fe O Y O O O O Y O Fe Fe O Y O O O O Y O Fe Fe O Y O O O O Y O Fe Fe O Y O O O O Y O Fe Fe O Y O O O O Y O Fe Fe O Y O O O O Y O Fe Fe O O O Y Sr Sr Ge Ge Sr Sr Sr Sr Ge Ge Sr Sr Sr Sr Ge Ge Sr Sr Sr Sr Ge Ge Sr Sr Sr Sr Ge Ge Sr Sr Sr Sr Ge Ge Sr Sr", "substrate_atoms": 100, "positions_from_the_learned_potential_A": [[5.14, 4.02, 7.25], [0.61, 1.93, 7.24], [2.92, 3.97, 7.35], [4.5, 6.12, 7.7], [2.84, 5.56, 8.42], [0.04, 0.78, 8.49], [0.98, 4.45, 9.06], [2.41, 2.62, 9.14], [2.1, 7.08, 9.19], [4.37, 8.87, 9.39], [1.62, 0.54, 9.51], [4.56, 2.22, 9.59], [5.24, 6.77, 9.68], [3.61, 4.76, 10.0], [5.21, 3.84, 10.65], [2.66, 8.55, 10.38], [1.54, 2.84, 11.2], [0.1, 0.85, 11.39], [0.55, 5.49, 11.52], [3.67, 7.25, 11.59], [1.07, 8.21, 11.64], [3.19, 0.56, 11.79], [2.71, 5.22, 11.99], [4.2, 3.19, 12.18], [2.63, 2.21, 12.75], [0.0, 6.91, 12.75], [1.01, 1.22, 13.37], [2.53, 8.67, 13.56], [2.05, 3.86, 13.7], [4.24, 5.56, 13.86], [1.62, 6.61, 13.88], [4.67, 8.31, 14.05], [5.15, 3.5, 14.19], [3.64, 1.55, 14.37], [0.0, 0.55, 15.0], [2.63, 5.26, 15.0], [1.62, 8.96, 15.62], [0.1, 7.01, 15.81], [0.58, 2.2, 15.95], [3.64, 3.9, 16.11], [1.01, 4.95, 16.13], [3.21, 6.65, 16.3], [2.73, 1.84, 16.44], [4.24, 9.29, 16.62], [2.63, 8.3, 17.25], [0.0, 3.6, 17.25], [1.01, 7.3, 17.87], [2.53, 5.35, 18.05], [2.05, 0.54, 18.2], [4.24, 2.24, 18.36], [1.62, 3.29, 18.38], [4.67, 4.99, 18.54], [5.15, 0.18, 18.69], [3.64, 7.63, 18.87], [0.0, 6.64, 19.49], [2.63, 1.94, 19.49], [1.62, 5.64, 20.12], [0.1, 3.69, 20.3], [0.58, 8.29, 20.44], [3.64, 0.58, 20.61], [1.01, 1.63, 20.63], [3.21, 3.33, 20.79], [2.73, 7.93, 20.93], [4.24, 5.97, 21.12], [2.63, 4.98, 21.74], [0.0, 0.28, 21.74], [1.01, 3.99, 22.37], [2.53, 2.03, 22.55], [2.05, 6.63, 22.69], [4.24, 8.33, 22.86], [1.62, 9.38, 22.88], [4.67, 1.67, 23.04], [5.15, 6.27, 23.18], [3.64, 4.31, 23.36], [5.24, 3.33, 23.94], [2.63, 8.02, 23.96], [1.56, 2.34, 24.6], [0.1, 0.32, 24.74], [0.54, 4.94, 24.99], [3.67, 6.72, 25.13], [1.04, 7.68, 25.1], [3.2, 0.02, 25.2], [2.71, 4.68, 25.45], [4.18, 2.68, 25.51], [2.64, 1.67, 26.09], [0.03, 6.39, 26.28], [1.11, 0.68, 26.75], [2.58, 8.11, 26.99], [2.09, 3.32, 27.2], [4.24, 5.1, 27.4], [1.67, 6.05, 27.34], [4.73, 7.86, 27.54], [5.17, 2.97, 27.47], [3.77, 0.93, 27.66], [0.2, 0.08, 28.34], [2.67, 4.64, 28.58], [1.73, 8.58, 29.12], [0.69, 1.74, 29.23], [3.84, 3.26, 29.22], [2.76, 1.37, 29.5], [2.07, 1.25, 53.24], [2.06, 5.18, 52.71], [4.69, 3.12, 52.01], [2.07, 7.94, 51.49], [4.7, 0.02, 50.88], [4.7, 5.78, 49.89], [2.07, 2.45, 49.54], [2.07, 8.07, 48.35], [4.69, 0.33, 47.68], [2.07, 5.03, 47.6], [4.69, 3.38, 46.86], [4.7, 7.15, 45.76], [2.07, 1.08, 45.47], [2.07, 4.86, 44.37], [4.69, 3.2, 43.63], [2.07, 7.9, 43.55], [4.69, 0.15, 42.8], [4.69, 5.79, 41.7], [2.07, 2.44, 41.41], [2.07, 8.08, 40.32], [4.69, 0.33, 39.57], [2.07, 5.03, 39.49], [4.69, 3.38, 38.75], [4.7, 7.15, 37.65], [2.07, 1.08, 37.36], [2.07, 4.86, 36.26], [4.69, 3.2, 35.52], [2.07, 7.9, 35.44], [4.73, 0.11, 34.8], [4.55, 6.05, 33.58], [2.29, 2.27, 33.49], [1.92, 8.14, 31.69], [4.46, 0.22, 31.81], [2.36, 5.04, 31.21], [5.13, 3.14, 31.13], [0.05, 6.46, 29.37]], "relaxed_positions_A": [[5.14, 4.02, 7.25], [0.61, 1.93, 7.24], [2.92, 3.97, 7.35], [4.5, 6.12, 7.7], [2.84, 5.56, 8.42], [0.04, 0.78, 8.49], [0.98, 4.45, 9.06], [2.41, 2.62, 9.14], [2.1, 7.08, 9.19], [4.37, 8.87, 9.39], [1.62, 0.54, 9.51], [4.56, 2.22, 9.59], [5.24, 6.77, 9.68], [3.61, 4.76, 10.0], [5.21, 3.84, 10.65], [2.66, 8.55, 10.38], [1.54, 2.84, 11.2], [0.1, 0.85, 11.39], [0.55, 5.49, 11.52], [3.67, 7.25, 11.59], [1.07, 8.21, 11.64], [3.19, 0.56, 11.79], [2.71, 5.22, 11.99], [4.2, 3.19, 12.18], [2.63, 2.21, 12.75], [0.0, 6.91, 12.75], [1.01, 1.22, 13.37], [2.53, 8.67, 13.56], [2.05, 3.86, 13.7], [4.24, 5.56, 13.86], [1.62, 6.61, 13.88], [4.67, 8.31, 14.05], [5.15, 3.5, 14.19], [3.64, 1.55, 14.37], [0.0, 0.55, 15.0], [2.63, 5.26, 15.0], [1.62, 8.96, 15.62], [0.1, 7.01, 15.81], [0.58, 2.2, 15.95], [3.64, 3.9, 16.11], [1.01, 4.95, 16.13], [3.21, 6.65, 16.3], [2.73, 1.84, 16.44], [4.24, 9.29, 16.62], [2.63, 8.3, 17.25], [0.0, 3.6, 17.25], [1.01, 7.3, 17.87], [2.53, 5.35, 18.05], [2.05, 0.54, 18.2], [4.24, 2.24, 18.36], [1.62, 3.29, 18.38], [4.67, 4.99, 18.54], [5.15, 0.18, 18.69], [3.64, 7.63, 18.87], [0.0, 6.64, 19.49], [2.63, 1.94, 19.49], [1.62, 5.64, 20.12], [0.1, 3.69, 20.3], [0.58, 8.29, 20.44], [3.64, 0.58, 20.61], [1.01, 1.63, 20.63], [3.21, 3.33, 20.79], [2.73, 7.93, 20.93], [4.24, 5.97, 21.12], [2.63, 4.98, 21.74], [0.0, 0.28, 21.74], [1.01, 3.99, 22.37], [2.53, 2.03, 22.55], [2.05, 6.63, 22.69], [4.24, 8.33, 22.86], [1.62, 9.38, 22.88], [4.67, 1.67, 23.04], [5.15, 6.27, 23.18], [3.64, 4.31, 23.36], [5.25, 3.33, 23.96], [2.63, 8.01, 24.0], [1.58, 2.32, 24.59], [0.1, 0.34, 24.77], [0.59, 4.98, 24.97], [3.67, 6.69, 25.13], [1.04, 7.71, 25.16], [3.21, 0.01, 25.25], [2.74, 4.67, 25.44], [4.18, 2.69, 25.53], [2.61, 1.67, 26.13], [0.04, 6.39, 26.32], [1.05, 0.7, 26.8], [2.56, 8.16, 27.08], [2.04, 3.33, 27.18], [4.31, 5.06, 27.39], [1.73, 6.06, 27.47], [4.7, 7.82, 27.62], [5.14, 2.89, 27.52], [3.7, 0.93, 27.73], [0.11, 0.02, 28.54], [2.68, 4.65, 28.49], [1.73, 8.59, 29.22], [0.66, 1.81, 29.31], [3.77, 3.32, 29.27], [2.69, 1.37, 29.56], [2.14, 1.24, 53.24], [2.14, 5.17, 52.72], [4.77, 3.11, 52.02], [2.15, 7.93, 51.5], [4.77, 0.0, 50.88], [4.77, 5.76, 49.89], [2.15, 2.44, 49.54], [2.15, 8.06, 48.36], [4.77, 0.32, 47.68], [2.14, 5.02, 47.6], [4.77, 3.36, 46.86], [4.77, 7.14, 45.76], [2.14, 1.07, 45.47], [2.14, 4.84, 44.37], [4.77, 3.18, 43.63], [2.14, 7.89, 43.55], [4.77, 0.14, 42.8], [4.77, 5.77, 41.71], [2.14, 2.43, 41.42], [2.15, 8.07, 40.32], [4.77, 0.32, 39.58], [2.14, 5.02, 39.49], [4.77, 3.36, 38.75], [4.77, 7.14, 37.65], [2.14, 1.07, 37.36], [2.14, 4.84, 36.26], [4.77, 3.18, 35.52], [2.14, 7.89, 35.44], [4.8, 0.09, 34.77], [4.63, 5.99, 33.59], [2.29, 2.3, 33.52], [2.01, 8.05, 31.71], [4.57, 0.15, 31.74], [2.31, 4.97, 31.32], [5.09, 3.14, 31.18], [0.03, 6.39, 29.41]], "largest_force_eV_per_A": 0.078}, "notes_on_the_results": {"warnings": ["YFeO₃'s bare levels, and so the dipole, are those of its partly filled plane, and may be far from a real surface's. So may the line-up, where the crystals hardly bond."]}, "run_times": ["structure search with the learned potential PET-MAD and D3 (136 atoms): 433 s on 16 vCPUs (AMD EPYC).", "r²SCAN+rVV10 potentials and edges of a bulk crystal in our DFT code, 2 runs (12 to 20 atoms): 7 to 20 s each on 16 vCPUs (AMD EPYC, Intel Xeon).", "HSE06 band edges of a bulk crystal in our DFT code, 2 runs (12 to 20 atoms): 15 to 21 s each on 16 vCPUs (AMD EPYC, Intel Xeon).", "r²SCAN+rVV10 relaxation of a slab in our DFT code, 7 runs (36 to 136 atoms): 73 to 3,950 s each on 16 vCPUs (AMD EPYC, Intel Xeon).", "r²SCAN+rVV10 single point of a slab in our DFT code, 5 runs (36 to 136 atoms): 39 to 858 s each on 16 vCPUs (Intel Xeon)."]}